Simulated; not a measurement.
{"material": "Fdd2 Sr₃P₄(010) on Pnma GeS(100)", "family": "junctions of semiconductors and insulators", "design": {"substrate": "GeS", "film": "Sr3P4", "fit": 1}, "method": "One abrupt interface between two stoichiometric slabs in vacuum, at 0 K, with the film strained to the substrate. Indices are on the axes of each space group's standard setting. Each crystal was relaxed beforehand in r²SCAN+rVV10 in VASP. The learned potential PET-MAD ranked its faces and endings, and with D3 chose the arrangement, and but for magnetic metals and some other magnets set the film's thinning and inner displacements and each slab's far face, which DFT holds as they are. r²SCAN+rVV10 in our DFT code (PAW, 480 eV, dipole correction) relaxed up to 6 Å on each side of the interface, and the same atoms of each slab alone, for up to three pairs of endings. The values are those of the pair with the highest work of separation less the cost of its two cuts, which is the potential's less what the bare slabs gain in DFT. Band edges are those of the unstrained bulk crystals in HSE06, plus any spin–orbit shift from r²SCAN in VASP, lined up by the atoms' potentials in each slab's middle, and followed to the interface along any field there.", "check_against_measurements": {"summary": "The valence offsets were compared with published measurements on 103 pairs, whatever face was measured, and the conduction offsets on 40, many of them derived from measured gaps. They were 0.91 and 0.93 eV off (root mean square). Half of the valence offsets were within 0.38 eV, but 19 missed by over 1 eV, and the worst by 3.9 eV. Sorted afterwards, those with a face that is said to be made neutral by a partly filled plane, or with a warning of a field, did no better than predicting no change, and those with a gap of over 6 eV were about 1.2 eV off. The work and the dipole are unchecked. About a fifth of the library was added after this comparison: most of its magnets, ordered alloys and semimetals, every crystal of over 24 atoms, and those with Pr, Nd or a noble gas.", "properties": {"valence offset": {"bar": "missed, with a mean error in a change of 0.92 eV, against a bar of 0.35 and 1.76 for predicting no change", "least_change_taken_as_resolved": "0.95 eV"}, "conduction offset": {"bar": "missed, with a mean error in a change of 0.70 eV, against a bar of 0.35 and 1.42 for predicting no change", "least_change_taken_as_resolved": "0.95 eV"}}}, "known_limit": "Our DFT code often warns that a k-mesh, which is shifted off Γ, lacks the crystal's symmetry. For 107 bulk crystals with that warning, the HSE06 gaps were within 0.1 eV of VASP's. Its effect on the slabs is untested.", "warnings": ["Nothing tests how far the two crystals would react in time, or whether this interface could be grown. Other faces, endings or oxygen contents can give very different values."], "substrate": {"formula": "GeS", "space_group": "Pnma", "lattice_lengths_A": [10.519, 3.602, 4.409], "face": "(100)", "cells_in_the_ending": 1, "outer_planes_before_relaxing": "GeS, GeS at 2.5 Å", "on_the_relaxed_bare_face": "each element's outermost atom lies at a depth of 0.0 Å for Ge and 0.3 Å for S", "hse06_gap_eV": 1.69, "r2scan_rvv10_gap_without_spin_orbit_coupling_eV": 1.3, "spin_orbit_coupling_included": true, "bare_ionisation_energy_eV": 5.16, "bare_electron_affinity_eV": 3.47}, "film": {"formula": "Sr3P4", "space_group": "Fdd2", "lattice_lengths_A": [14.271, 17.356, 5.837], "face": "(010)", "cells_in_the_ending": 1, "outer_planes_before_relaxing": "SrP, SrP₂ at 1.4 Å, SrP at 2.8 Å", "on_the_relaxed_bare_face": "each element's outermost atom lies at a depth of 0.0 Å for Sr and 0.1 Å for P", "note": "The lattice lengths are the unstrained crystal's, and the bare levels the strained film's.", "hse06_gap_eV": 1.5, "r2scan_rvv10_gap_without_spin_orbit_coupling_eV": 1.08, "spin_orbit_coupling_included": true, "bare_ionisation_energy_eV": 3.62, "bare_electron_affinity_eV": 2.12}, "fit": "2 cells of Sr₃P₄(010) on 5 of GeS(100), with [001] along [011], in 79.4 Å² and 184 atoms; the film is strained by −2.3% and −2.5% in the plane and +1.7% along its normal", "values": {"valence_offset_eV": 0.03, "conduction_offset_eV": -0.16, "work_of_separation_J_per_m2": 0.65, "shortest_distance_across_A": 2.52, "interface_dipole_eV": -1.51, "alignment": "between types I and II, as the two valence edges are nearly level"}, "standard_errors": {}, "definitions": {"valence_offset_eV": "The film's valence edge less the substrate's.", "conduction_offset_eV": "The film's conduction edge less the substrate's.", "work_of_separation_J_per_m2": "The energy to part the interface into two relaxed slabs, with the film still strained.", "shortest_distance_across_A": "The shortest distance between an atom of the substrate and one of the film.", "interface_dipole_eV": "How far joining raises the film's levels against the substrate's, from where a common vacuum level puts them."}, "search": ["the learned potential PET-MAD, with D3's dispersion, relaxed 32 placings, and has a work of separation of 0.63 J/m² for this one", "GeS ends, before relaxing and in one cell of its face, in GeS, GeS at 2.5 Å", "Sr₃P₄ ends, before relaxing and in one cell of its face, in SrP, SrP₂ at 1.4 Å, SrP at 2.8 Å"], "other_endings": [], "bonding": "shortest distance across 2.52 Å (P–Ge, the film's atom first); contacts within 1.17 times their covalent radii and 0.7 Å of both atoms' shortest: P–Ge 2.5 per nm² at 2.52–2.55 Å, Sr–Ge 2.5 per nm² at 3.05–3.10 Å, Sr–S 5.0 per nm² at 3.12–3.43 Å", "structure": {"cell_A": [[3.602, 4.409, 0.0], [-10.806, 8.819, 0.0], [0.0, 0.0, 64.8]], "symbols": "Ge S S Ge Ge S S Ge Ge S S Ge Ge S S Ge Ge S S Ge Ge S S Ge Ge S S Ge Ge S S Ge Ge S S Ge Ge S S Ge Ge S S Ge Ge S S Ge Ge S S Ge Ge S S Ge Ge S S Ge Ge S S Ge Ge S S Ge Ge S S Ge Ge S S Ge Ge S S Ge Ge S S Ge Ge S S Ge Ge S S Ge Ge S S Ge Ge S S Ge Sr P P Sr P P Sr Sr P P Sr P P Sr Sr P P Sr P P Sr Sr P P Sr P P Sr Sr P P Sr P P Sr Sr P P Sr P P Sr Sr P P Sr P P Sr Sr P P Sr P P Sr Sr P P Sr P P Sr Sr P P Sr P P Sr Sr P P Sr P P Sr Sr P P Sr P P Sr", "substrate_atoms": 100, "positions_from_the_learned_potential_A": [[-8.11, 7.06, 6.75], [-9.9, 8.66, 7.06], [-4.5, 10.87, 9.09], [-6.3, 9.28, 9.39], [-8.1, 8.24, 12.11], [-6.3, 11.05, 12.41], [-4.5, 8.85, 14.48], [-6.3, 10.44, 14.77], [-8.1, 7.19, 17.37], [-9.91, 8.79, 17.67], [-4.5, 10.99, 19.74], [-6.3, 9.4, 20.03], [-8.1, 8.24, 22.63], [-6.3, 11.05, 22.93], [-4.5, 8.85, 25.0], [-6.3, 10.44, 25.29], [-8.17, 7.2, 28.13], [-9.82, 9.0, 28.39], [-4.54, 10.97, 30.62], [-6.36, 9.33, 30.86], [-0.9, 7.06, 6.75], [-2.7, 8.66, 7.06], [-0.9, 6.47, 9.09], [-2.7, 4.87, 9.39], [-4.5, 3.83, 12.11], [-2.7, 6.64, 12.41], [-0.9, 4.44, 14.48], [-2.7, 6.03, 14.77], [-0.9, 7.19, 17.37], [-2.7, 8.79, 17.67], [-0.9, 6.58, 19.74], [-2.7, 4.99, 20.03], [-4.5, 3.83, 22.63], [-2.7, 6.64, 22.93], [-0.9, 4.44, 25.0], [-2.7, 6.03, 25.29], [-0.91, 7.2, 27.86], [-2.84, 8.69, 28.37], [-0.68, 6.86, 30.38], [-2.94, 4.45, 30.41], [-4.5, 7.06, 6.75], [-6.3, 8.66, 7.06], [-4.5, 6.47, 9.09], [-2.7, 9.28, 9.39], [-4.5, 8.24, 12.11], [-6.3, 6.64, 12.41], [-4.5, 4.44, 14.48], [-6.3, 6.03, 14.77], [-4.5, 7.19, 17.37], [-6.3, 8.79, 17.67], [-4.5, 6.58, 19.74], [-2.7, 9.4, 20.03], [-4.5, 8.24, 22.63], [-6.3, 6.64, 22.93], [-4.5, 4.44, 25.0], [-6.3, 6.03, 25.29], [-4.64, 7.06, 28.01], [-6.34, 8.63, 28.14], [-4.63, 6.25, 30.58], [-2.89, 9.2, 30.75], [-8.11, 11.46, 6.75], [0.9, 4.25, 7.06], [-8.1, 10.87, 9.09], [-9.9, 9.28, 9.39], [2.7, 3.83, 12.11], [0.9, 2.24, 12.41], [-8.1, 8.85, 14.48], [0.9, 1.63, 14.77], [-8.1, 11.6, 17.37], [0.9, 4.38, 17.67], [-8.1, 10.99, 19.74], [-9.91, 9.4, 20.03], [2.7, 3.83, 22.63], [0.9, 2.24, 22.93], [-8.1, 8.85, 25.0], [0.9, 1.63, 25.29], [-8.03, 11.78, 28.06], [0.99, 4.45, 28.3], [-7.99, 11.15, 30.51], [-9.86, 9.74, 30.63], [-0.9, 2.65, 6.75], [-2.7, 4.25, 7.06], [-0.9, 2.06, 9.09], [0.9, 4.87, 9.39], [-0.9, 3.83, 12.11], [-2.7, 2.24, 12.41], [2.7, 4.44, 14.48], [0.9, 6.03, 14.77], [-0.9, 2.78, 17.37], [-2.7, 4.38, 17.67], [-0.9, 2.17, 19.74], [0.9, 4.99, 20.03], [-0.9, 3.83, 22.63], [-2.7, 2.24, 22.93], [2.7, 4.44, 25.0], [0.9, 6.03, 25.29], [-0.71, 2.88, 27.96], [-2.68, 4.42, 28.1], [-0.7, 2.59, 30.51], [1.14, 5.74, 31.47], [-5.84, 6.78, 58.05], [-3.21, 8.29, 58.03], [-5.09, 4.17, 56.68], [-2.5, 5.77, 56.48], [-3.34, 2.75, 56.78], [0.26, 5.42, 55.35], [-0.63, 2.45, 55.21], [-4.23, 3.49, 53.73], [-3.38, 6.51, 53.59], [-3.34, 8.29, 52.27], [-6.03, 6.82, 52.26], [-1.49, 3.11, 52.24], [-3.23, 2.75, 50.91], [-2.4, 5.69, 50.8], [-4.21, 9.0, 49.3], [-5.04, 6.05, 49.19], [-3.3, 6.42, 47.86], [-4.23, 3.5, 47.84], [-1.55, 4.99, 47.83], [-1.58, 3.21, 46.49], [1.15, 4.61, 46.38], [-2.45, 5.71, 44.89], [-5.18, 4.31, 44.78], [-5.14, 6.09, 43.45], [-4.23, 9.02, 43.43], [0.31, 5.32, 43.41], [-1.43, 4.96, 42.08], [-4.2, 3.49, 41.97], [-6.01, 6.79, 40.48], [-3.24, 8.25, 40.36], [-5.1, 4.22, 39.03], [-2.43, 5.71, 39.01], [-3.35, 2.78, 39.0], [0.22, 5.42, 37.67], [-0.64, 2.4, 37.54], [-4.24, 3.55, 36.07], [-3.34, 6.51, 35.9], [-3.36, 8.33, 34.61], [-6.08, 6.85, 34.72], [-1.43, 3.19, 34.66], [-3.12, 2.91, 33.27], [-2.34, 6.02, 32.95], [1.36, 4.57, 58.05], [0.39, 1.67, 58.03], [-8.69, 10.79, 56.68], [-9.7, 7.97, 56.48], [-6.94, 9.37, 56.78], [-6.94, 7.62, 55.35], [-4.24, 9.06, 55.21], [-7.84, 10.11, 53.73], [-10.58, 8.71, 53.59], [0.26, 1.68, 52.27], [1.17, 4.61, 52.26], [-5.09, 9.73, 52.24], [-6.84, 9.36, 50.91], [-9.61, 7.9, 50.8], [-0.61, 2.38, 49.3], [2.17, 3.84, 49.19], [-10.5, 8.63, 47.86], [-7.84, 10.12, 47.84], [-8.75, 7.19, 47.83], [-5.19, 9.83, 46.49], [-6.05, 6.81, 46.38], [-9.65, 7.92, 44.89], [-8.79, 10.93, 44.78], [2.06, 3.88, 43.45], [-0.63, 2.41, 43.43], [-6.89, 7.52, 43.41], [-8.64, 7.16, 42.08], [-7.81, 10.1, 41.97], [1.19, 4.59, 40.48], [0.36, 1.64, 40.36], [-8.7, 10.83, 39.03], [-9.64, 7.91, 39.01], [-6.95, 9.4, 39.0], [-6.99, 7.62, 37.68], [-4.24, 9.01, 37.57], [-7.89, 10.19, 36.09], [-10.58, 8.75, 35.9], [0.25, 1.7, 34.51], [1.13, 4.69, 34.65], [-5.1, 9.74, 34.67], [-6.84, 9.4, 33.39], [-9.57, 7.85, 33.06]], "relaxed_positions_A": [[-8.11, 7.06, 6.75], [-9.9, 8.66, 7.06], [-4.5, 10.87, 9.09], [-6.3, 9.28, 9.39], [-8.1, 8.24, 12.11], [-6.3, 11.05, 12.41], [-4.5, 8.85, 14.48], [-6.3, 10.44, 14.77], [-8.1, 7.19, 17.37], [-9.91, 8.79, 17.67], [-4.5, 10.99, 19.74], [-6.3, 9.4, 20.03], [-8.1, 8.24, 22.63], [-6.3, 11.05, 22.93], [-4.5, 8.85, 25.0], [-6.3, 10.44, 25.29], [-8.16, 7.2, 28.13], [-9.82, 8.99, 28.35], [-4.52, 11.02, 30.62], [-6.33, 9.33, 30.86], [-0.9, 7.06, 6.75], [-2.7, 8.66, 7.06], [-0.9, 6.47, 9.09], [-2.7, 4.87, 9.39], [-4.5, 3.83, 12.11], [-2.7, 6.64, 12.41], [-0.9, 4.44, 14.48], [-2.7, 6.03, 14.77], [-0.9, 7.19, 17.37], [-2.7, 8.79, 17.67], [-0.9, 6.58, 19.74], [-2.7, 4.99, 20.03], [-4.5, 3.83, 22.63], [-2.7, 6.64, 22.93], [-0.9, 4.44, 25.0], [-2.7, 6.03, 25.29], [-0.9, 7.19, 27.87], [-2.83, 8.68, 28.36], [-0.69, 6.86, 30.37], [-2.96, 4.45, 30.42], [-4.5, 7.06, 6.75], [-6.3, 8.66, 7.06], [-4.5, 6.47, 9.09], [-2.7, 9.28, 9.39], [-4.5, 8.24, 12.11], [-6.3, 6.64, 12.41], [-4.5, 4.44, 14.48], [-6.3, 6.03, 14.77], [-4.5, 7.19, 17.37], [-6.3, 8.79, 17.67], [-4.5, 6.58, 19.74], [-2.7, 9.4, 20.03], [-4.5, 8.24, 22.63], [-6.3, 6.64, 22.93], [-4.5, 4.44, 25.0], [-6.3, 6.03, 25.29], [-4.62, 7.06, 28.02], [-6.32, 8.63, 28.12], [-4.62, 6.26, 30.58], [-2.9, 9.23, 30.74], [-8.11, 11.46, 6.75], [0.9, 4.25, 7.06], [-8.1, 10.87, 9.09], [-9.9, 9.28, 9.39], [2.7, 3.83, 12.11], [0.9, 2.24, 12.41], [-8.1, 8.85, 14.48], [0.9, 1.63, 14.77], [-8.1, 11.6, 17.37], [0.9, 4.38, 17.67], [-8.1, 10.99, 19.74], [-9.91, 9.4, 20.03], [2.7, 3.83, 22.63], [0.9, 2.24, 22.93], [-8.1, 8.85, 25.0], [0.9, 1.63, 25.29], [-8.03, 11.79, 28.04], [0.99, 4.47, 28.27], [-7.97, 11.15, 30.47], [-9.84, 9.75, 30.6], [-0.9, 2.65, 6.75], [-2.7, 4.25, 7.06], [-0.9, 2.06, 9.09], [0.9, 4.87, 9.39], [-0.9, 3.83, 12.11], [-2.7, 2.24, 12.41], [2.7, 4.44, 14.48], [0.9, 6.03, 14.77], [-0.9, 2.78, 17.37], [-2.7, 4.38, 17.67], [-0.9, 2.17, 19.74], [0.9, 4.99, 20.03], [-0.9, 3.83, 22.63], [-2.7, 2.24, 22.93], [2.7, 4.44, 25.0], [0.9, 6.03, 25.29], [-0.72, 2.89, 27.96], [-2.69, 4.42, 28.09], [-0.67, 2.61, 30.46], [1.16, 5.74, 31.42], [-5.86, 6.79, 58.04], [-3.23, 8.3, 58.02], [-5.11, 4.18, 56.67], [-2.52, 5.78, 56.46], [-3.36, 2.76, 56.77], [0.25, 5.43, 55.34], [-0.65, 2.46, 55.2], [-4.25, 3.5, 53.72], [-3.39, 6.52, 53.58], [-3.36, 8.3, 52.26], [-6.05, 6.83, 52.25], [-1.51, 3.13, 52.23], [-3.25, 2.76, 50.9], [-2.42, 5.7, 50.79], [-4.23, 9.01, 49.29], [-5.06, 6.06, 49.18], [-3.32, 6.43, 47.85], [-4.25, 3.52, 47.83], [-1.56, 5.0, 47.82], [-1.6, 3.22, 46.48], [1.14, 4.62, 46.37], [-2.46, 5.72, 44.88], [-5.2, 4.32, 44.77], [-5.16, 6.1, 43.44], [-4.25, 9.03, 43.42], [0.29, 5.33, 43.4], [-1.45, 4.97, 42.07], [-4.22, 3.5, 41.96], [-6.03, 6.8, 40.47], [-3.26, 8.26, 40.35], [-5.12, 4.23, 39.02], [-2.45, 5.72, 39.0], [-3.36, 2.79, 38.99], [0.21, 5.42, 37.66], [-0.65, 2.4, 37.54], [-4.24, 3.56, 36.06], [-3.33, 6.53, 35.87], [-3.37, 8.37, 34.6], [-6.07, 6.87, 34.68], [-1.45, 3.22, 34.63], [-3.13, 2.94, 33.23], [-2.34, 6.05, 32.95], [1.34, 4.58, 58.04], [0.37, 1.68, 58.02], [-8.71, 10.8, 56.67], [-9.72, 7.98, 56.46], [-6.96, 9.38, 56.77], [-6.96, 7.63, 55.34], [-4.25, 9.07, 55.2], [-7.85, 10.12, 53.72], [-10.6, 8.72, 53.58], [0.25, 1.69, 52.26], [1.15, 4.62, 52.25], [-5.11, 9.74, 52.23], [-6.85, 9.38, 50.9], [-9.62, 7.91, 50.79], [-0.62, 2.39, 49.29], [2.15, 3.85, 49.18], [-10.52, 8.64, 47.85], [-7.85, 10.13, 47.83], [-8.77, 7.2, 47.82], [-5.2, 9.84, 46.48], [-6.07, 6.82, 46.37], [-9.67, 7.93, 44.88], [-8.8, 10.94, 44.77], [2.05, 3.89, 43.44], [-0.65, 2.42, 43.42], [-6.91, 7.53, 43.4], [-8.65, 7.17, 42.07], [-7.82, 10.11, 41.96], [1.18, 4.6, 40.47], [0.35, 1.65, 40.35], [-8.72, 10.84, 39.02], [-9.66, 7.92, 39.0], [-6.97, 9.41, 38.99], [-7.0, 7.61, 37.67], [-4.26, 9.01, 37.56], [-7.9, 10.18, 36.09], [-10.58, 8.75, 35.88], [0.25, 1.72, 34.51], [1.12, 4.72, 34.68], [-5.12, 9.77, 34.67], [-6.86, 9.42, 33.36], [-9.61, 7.87, 33.05]], "largest_force_eV_per_A": 0.043}, "run_times": ["structure search with the learned potential PET-MAD and D3 (184 atoms): 362 s on 16 vCPUs (AMD EPYC).", "r²SCAN+rVV10 potentials and edges of a bulk crystal in our DFT code, 2 runs (8 to 14 atoms): 6 to 8 s each on 16 vCPUs (AMD EPYC, Intel Xeon).", "HSE06 band edges of a bulk crystal in our DFT code, 2 runs (8 to 14 atoms): 6 to 17 s each on 16 vCPUs (AMD EPYC).", "r²SCAN+rVV10 relaxation of a slab in our DFT code, 3 runs (84 to 184 atoms): 217 to 1,135 s each on 16 vCPUs (Intel Xeon).", "r²SCAN+rVV10 single point of a slab in our DFT code, 3 runs (84 to 184 atoms): 87 to 593 s each on 16 vCPUs (Intel Xeon)."]}